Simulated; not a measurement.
{"formula": "Zn3GaCr8S16", "space_group": "R3m", "property": "magnetic ground state among collinear orders", "method": {"name": "r²SCAN", "program": "dft", "known_error": "On metals of V to Ni other than oxides and halides in our tests, it told rightly whether a magnet has a net moment or is an antiferromagnet in 82 of 96, made strong magnets' net moments 14% too large on average, and gave moments to 13 of 22 that have no magnetic order. Its competing phases and elements may have used one too. Put on one zero, their energies agreed within 0.13 meV per atom in nine of ten, but about one magnetic run in fifty ended in another state."}, "notes": ["The moments are spins alone, and a site's is that within a sphere whose radius is about 0.4 of its atom's shortest bond.", "A label such as Cr1 counts that element's sites, in the structure's order.", "The polarisation is averaged over about 0.1 eV.", "Moments that are too large can reverse the polarisation's sign, as they do in iron.", "In our tests r²SCAN made most magnetic metals' net moments too large, a few by over half. A weak moment can be several times too large, and even a large one may not be real.", "Without a U, r²SCAN can turn an insulating sulfide or selenide with moments into a metal, as r²SCAN did GaV₄S₈ in our tests, though most such metals had no gap in HSE06 either."], "caution": "Some of these results are doubtful; see the notes after them.", "structure": {"cell": {"a": 7.074, "c": 34.644}, "sites": [["Zn", "3a", 0, 0, 0], ["Zn", "3a", 0, 0, 0.125], ["Zn", "3a", 0, 0, 0.4999], ["Ga", "3a", 0, 0, 0.6248], ["Cr", "3a", 0, 0, 0.3135], ["Cr", "3a", 0, 0, 0.8121], ["Cr", "9b", 0.1654, 0.8346, 0.8954], ["Cr", "9b", 0.1659, 0.8341, 0.3959], ["S", "3a", 0, 0, 0.1924], ["S", "3a", 0, 0, 0.4327], ["S", "3a", 0, 0, 0.6917], ["S", "3a", 0, 0, 0.9327], ["S", "9b", 0.154, 0.846, 0.769], ["S", "9b", 0.1544, 0.8456, 0.2695], ["S", "9b", 0.1791, 0.8209, 0.0225], ["S", "9b", 0.1793, 0.8207, 0.5222]], "relaxed_in": "r²SCAN", "starting_structure": "a guess, made by putting other elements into another crystal's structure, and relaxing or resizing it with learned potentials"}, "values": {"magnetic_order": "ferromagnetic", "kind_of_order_is_decided_in_this_method": true, "net_moment_μB_per_formula_unit": 24.19, "magnetisation_T": 0.56, "site_moments_μB": {"Cr1": 2.78, "Cr2": 2.79, "Cr3": 2.79, "Cr4": 2.79, "S1": -0.06, "S2": -0.07, "S3": -0.05, "S4": -0.05, "S5": -0.06, "S6": -0.05, "S7": -0.06, "S8": -0.06}, "spin_polarisation_at_fermi_level_percent": 66, "list_of_orders": [{"order": "parallel spins", "energy_meV_per_magnetic_atom": 0}, {"order": "spins opposed in none of the Cr1–Cr4 pairs at 3.50 Å, none of the Cr2–Cr3 pairs at 3.53 Å, all of the Cr2–Cr4 pairs at 3.53 Å and none of the Cr1–Cr3 pairs at 3.59 Å", "energy_meV_per_magnetic_atom": 7.8}, {"order": "spins opposed in none of the Cr1–Cr4 pairs at 3.50 Å, all of the Cr2–Cr3 pairs at 3.53 Å, none of the Cr2–Cr4 pairs at 3.53 Å and none of the Cr1–Cr3 pairs at 3.59 Å", "energy_meV_per_magnetic_atom": 8.3}, {"order": "spins opposed in all of the Cr1–Cr4 pairs at 3.50 Å, none of the Cr2–Cr3 pairs at 3.53 Å, none of the Cr2–Cr4 pairs at 3.53 Å and none of the Cr1–Cr3 pairs at 3.59 Å", "energy_meV_per_magnetic_atom": 10.8}]}, "ground_state": {"method": "r²SCAN", "program": "dft", "energy_above_hull_meV_per_atom": 8}, "notes_on_the_results": {"notes": ["By their coarse meshes of k-points, the list's energies can be several meV off.", "This is the lowest state found from 19 collinear starts. The list's distances and energies, per Cr, are from rougher runs with fewer k-points, on the structure relaxed from parallel spins. With the two compared states relaxed and with the full k-points, the best other state of short period (spins opposed in none of the Cr1–Cr4 pairs at 3.50 Å, all of Cr2–Cr3 at 3.53 Å, all of Cr2–Cr4 at 3.53 Å and none of Cr1–Cr3 at 3.59 Å) lies 10.6 meV per Cr higher. An order that turns over less often, as with two layers up and two down, or unevenly, as with one spin in four, lies closer to parallel spins, at +7.0 meV per Cr with the full k-points, but isn't counted as the best other state. At least one more order whose period is longer than the shortest in its direction lies closer too, and isn't counted either. The list leaves out further states, from +11.7 up.", "The ground state's Fermi level lies about 1.0 eV above a gap of about 0.6 eV, with 1 electron between them for every 28 atoms. It isn't a half-metal: the majority spin has a gap of 1.46 eV, but the Fermi level lies 0.15 eV above it."]}}